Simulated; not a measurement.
{"material": "Pnma SrCaSi(100) on P4₂/mnm ZnF₂(100)", "family": "junctions of semiconductors and insulators", "design": {"substrate": "ZnF2", "film": "SrCaSi", "fit": 1}, "method": "One abrupt interface between two stoichiometric slabs in vacuum, at 0 K, with the film strained to the substrate. Indices are on the axes of each space group's standard setting. Each crystal was relaxed beforehand in r²SCAN+rVV10 in VASP. The learned potential PET-MAD ranked its faces and endings, and with D3 chose the arrangement, and but for magnetic metals and some other magnets set the film's thinning and inner displacements and each slab's far face, which DFT holds as they are. r²SCAN+rVV10 in our DFT code (PAW, 480 eV, dipole correction) relaxed up to 6 Å on each side of the interface, and the same atoms of each slab alone, for up to three pairs of endings. The values are those of the pair with the highest work of separation less the cost of its two cuts, which is the potential's less what the bare slabs gain in DFT. Band edges are those of the unstrained bulk crystals in HSE06, plus any spin–orbit shift from r²SCAN in VASP, lined up by the atoms' potentials in each slab's middle, and followed to the interface along any field there.", "check_against_measurements": {"summary": "The valence offsets were compared with published measurements on 103 pairs, whatever face was measured, and the conduction offsets on 40, many of them derived from measured gaps. They were 0.91 and 0.93 eV off (root mean square). Half of the valence offsets were within 0.38 eV, but 19 missed by over 1 eV, and the worst by 3.9 eV. Sorted afterwards, those with a face that is said to be made neutral by a partly filled plane, or with a warning of a field, did no better than predicting no change, and those with a gap of over 6 eV were about 1.2 eV off. The work and the dipole are unchecked. About a fifth of the library was added after this comparison: most of its magnets, ordered alloys and semimetals, every crystal of over 24 atoms, and those with Pr, Nd or a noble gas.", "properties": {"valence offset": {"bar": "missed, with a mean error in a change of 0.92 eV, against a bar of 0.35 and 1.76 for predicting no change", "least_change_taken_as_resolved": "0.95 eV"}, "conduction offset": {"bar": "missed, with a mean error in a change of 0.70 eV, against a bar of 0.35 and 1.42 for predicting no change", "least_change_taken_as_resolved": "0.95 eV"}}}, "warnings": ["Nothing tests how far the two crystals would react in time, or whether this interface could be grown. Other faces, endings or oxygen contents can give very different values."], "caution": "Some of these results are doubtful; see the notes after them.", "substrate": {"formula": "ZnF2", "space_group": "P4_2/mnm", "lattice_lengths_A": [4.683, 4.683, 3.132], "face": "(100)", "cells_in_the_ending": 1, "outer_planes_before_relaxing": "F, Zn at 0.9 Å, F at 1.8 Å, F at 2.3 Å", "on_the_relaxed_bare_face": "each element's outermost atom lies at a depth of 0.0 Å for F and 1.0 Å for Zn", "hse06_gap_eV": 6.15, "r2scan_rvv10_gap_without_spin_orbit_coupling_eV": 4.2, "spin_orbit_coupling_included": true, "bare_ionisation_energy_eV": 10.46, "bare_electron_affinity_eV": 4.31}, "film": {"formula": "SrCaSi", "space_group": "Pnma", "lattice_lengths_A": [8.066, 4.911, 9.105], "face": "(100)", "cells_in_the_ending": 1, "outer_planes_before_relaxing": "Sr, Ca at 1.0 Å, Si₂ at 1.8 Å, Ca at 2.7 Å", "on_the_relaxed_bare_face": "each element's outermost atom lies at a depth of 0.0 Å for Sr, 0.6 Å for Ca and 1.3 Å for Si", "note": "The lattice lengths are the unstrained crystal's, and the bare levels the strained film's.", "hse06_gap_eV": 0.84, "r2scan_rvv10_gap_without_spin_orbit_coupling_eV": 0.67, "spin_orbit_coupling_included": true, "bare_ionisation_energy_eV": 2.35, "bare_electron_affinity_eV": 1.51}, "fit": "1 cell of SrCaSi(100) on 3 of ZnF₂(100), with [010] along [010], in 44.0 Å² and 108 atoms; the film is strained by +3.2% and −4.6% in the plane and +0.5% along its normal", "values": {"valence_offset_eV": 5.73, "conduction_offset_eV": 0.42, "work_of_separation_J_per_m2": 2.16, "shortest_distance_across_A": 2.17, "interface_dipole_eV": -2.37, "alignment": "staggered (type II), with the lower conduction edge in ZnF₂ and the higher valence edge in SrCaSi"}, "standard_errors": {"valence_offset_eV": 0.2, "conduction_offset_eV": 0.2, "interface_dipole_eV": 0.2}, "definitions": {"valence_offset_eV": "The film's valence edge less the substrate's.", "conduction_offset_eV": "The film's conduction edge less the substrate's.", "work_of_separation_J_per_m2": "The energy to part the interface into two relaxed slabs, with the film still strained.", "shortest_distance_across_A": "The shortest distance between an atom of the substrate and one of the film.", "interface_dipole_eV": "How far joining raises the film's levels against the substrate's, from where a common vacuum level puts them.", "standard_errors": "Rough allowances for tied endings, a field in a slab, charge in r²SCAN's bands or a semimetal's gap on the k-mesh. They aren't statistical, and leave out the method's own error."}, "search": ["the learned potential PET-MAD, with D3's dispersion, relaxed 32 placings, and has a work of separation of 1.71 J/m² for this one", "ZnF₂ ends, before relaxing and in one cell of its face, in F, Zn at 0.9 Å, F at 1.8 Å, F at 2.3 Å", "SrCaSi ends, before relaxing and in one cell of its face, in Sr, Ca at 1.0 Å, Si₂ at 1.8 Å, Ca at 2.7 Å"], "other_endings": [], "bonding": "shortest distance across 2.17 Å (Ca–F, the film's atom first); contacts within 1.17 times their covalent radii and 0.7 Å of both atoms' shortest: Ca–F 11.4 per nm² at 2.17–2.41 Å, Si–Zn 2.3 per nm² at 2.28 Å, Sr–F 13.6 per nm² at 2.33–2.82 Å", "structure": {"cell_A": [[0.0, 4.683, 0.0], [-9.396, 0.0, 0.0], [0.0, 0.0, 56.0]], "symbols": "F Zn F F Zn F F Zn F F Zn F F Zn F F Zn F F Zn F F Zn F F Zn F F Zn F F Zn F F Zn F F Zn F F Zn F F Zn F F Zn F F Zn F F Zn F F Zn F F Zn F F Zn F F Zn F F Zn F F Zn F Sr Ca Si Si Ca Sr Sr Ca Si Si Ca Sr Sr Ca Si Si Ca Sr Sr Ca Si Si Ca Sr Sr Ca Si Si Ca Sr Sr Ca Si Si Ca Sr", "substrate_atoms": 72, "positions_from_the_learned_potential_A": [[-6.27, 1.72, 6.67], [-4.7, 2.31, 7.64], [-6.27, 3.37, 8.52], [-4.7, 0.97, 9.13], [-6.26, 0.01, 10.02], [-4.7, 3.75, 10.92], [-6.26, 1.41, 11.46], [-4.7, 2.34, 12.36], [-6.26, 3.26, 13.29], [-4.7, 0.92, 13.78], [-6.26, 0.0, 14.71], [-4.7, 3.76, 15.63], [-6.26, 1.42, 16.12], [-4.7, 2.34, 17.05], [-6.26, 3.26, 17.97], [-4.7, 0.92, 18.47], [-6.26, 0.0, 19.39], [-4.79, 3.78, 20.4], [-6.35, 1.52, 21.05], [-4.68, 2.24, 21.65], [-6.83, 3.52, 23.6], [-4.8, 0.9, 23.2], [-5.67, 4.61, 24.92], [-4.32, 3.16, 24.39], [-3.14, 1.72, 6.67], [-1.57, 2.31, 7.64], [-3.13, 3.37, 8.52], [-1.56, 0.97, 9.13], [-3.13, 0.01, 10.02], [-1.56, 3.75, 10.92], [-3.13, 1.41, 11.46], [-1.57, 2.34, 12.36], [-3.13, 3.26, 13.29], [-1.57, 0.92, 13.78], [-3.13, 0.0, 14.71], [-1.57, 3.76, 15.63], [-3.13, 1.42, 16.12], [-1.57, 2.34, 17.05], [-3.13, 3.26, 17.97], [-1.57, 0.92, 18.47], [-3.13, 0.0, 19.39], [-1.53, 3.73, 20.23], [-3.1, 1.21, 20.95], [-1.49, 2.3, 21.56], [-3.09, 3.31, 22.23], [-1.69, 1.25, 23.32], [-3.16, 4.64, 23.59], [-1.87, 3.97, 24.92], [-0.0, 1.72, 6.67], [-7.83, 2.31, 7.64], [-0.0, 3.37, 8.52], [-7.83, 0.97, 9.13], [-9.39, 0.01, 10.02], [-7.83, 3.75, 10.92], [-0.0, 1.41, 11.46], [-7.83, 2.34, 12.36], [0.0, 3.26, 13.29], [-7.83, 0.92, 13.78], [0.0, 0.0, 14.71], [-7.83, 3.76, 15.63], [0.0, 1.42, 16.12], [-7.83, 2.34, 17.05], [0.0, 3.26, 17.97], [-7.83, 0.92, 18.47], [0.0, 0.0, 19.39], [-7.79, 3.84, 20.47], [-9.3, 1.39, 20.94], [-7.84, 2.53, 21.94], [-0.16, 3.46, 22.65], [-8.21, 1.31, 23.51], [-0.23, 0.09, 24.07], [-8.58, 4.64, 25.72], [-1.33, 0.08, 49.33], [-5.1, 0.08, 48.71], [-3.15, 2.42, 48.05], [-7.87, 0.08, 47.52], [-0.1, 2.42, 46.9], [-5.95, 2.42, 45.95], [-2.59, 0.08, 45.56], [-8.33, 0.08, 44.5], [-0.66, 2.42, 43.84], [-5.35, 0.08, 43.58], [-3.66, 2.41, 42.88], [-7.32, 2.42, 41.86], [-1.29, 0.07, 41.51], [-4.96, 0.07, 40.49], [-3.26, 2.4, 39.78], [-7.96, 0.06, 39.53], [-0.26, 2.41, 38.83], [-5.99, 2.41, 37.8], [-2.62, 0.07, 37.45], [-8.35, 0.07, 36.43], [-0.66, 2.42, 35.73], [-5.35, 0.08, 35.47], [-3.66, 2.41, 34.77], [-7.32, 2.42, 33.75], [-1.29, 0.07, 33.4], [-4.96, 0.07, 32.38], [-3.26, 2.4, 31.67], [-7.96, 0.06, 31.42], [-0.27, 2.4, 30.78], [-6.11, 2.43, 29.58], [-2.71, 0.1, 29.31], [-8.62, 0.03, 28.13], [-0.85, 2.35, 27.97], [-5.44, 0.27, 27.21], [-3.33, 2.63, 26.31], [-7.66, 2.33, 25.66]], "relaxed_positions_A": [[-6.27, 1.72, 6.67], [-4.7, 2.31, 7.64], [-6.27, 3.37, 8.52], [-4.7, 0.97, 9.13], [-6.26, 0.01, 10.02], [-4.7, 3.75, 10.92], [-6.26, 1.41, 11.46], [-4.7, 2.34, 12.36], [-6.26, 3.26, 13.29], [-4.7, 0.92, 13.78], [-6.26, 0.0, 14.71], [-4.7, 3.76, 15.63], [-6.26, 1.42, 16.12], [-4.7, 2.34, 17.05], [-6.26, 3.26, 17.97], [-4.7, 0.92, 18.47], [-6.26, 0.0, 19.39], [-4.7, 3.75, 20.3], [-6.3, 1.44, 20.76], [-4.75, 2.36, 21.73], [-6.29, 3.22, 22.73], [-4.89, 1.02, 23.15], [-4.15, 4.45, 26.41], [-4.13, 2.34, 25.55], [-3.14, 1.72, 6.67], [-1.57, 2.31, 7.64], [-3.13, 3.37, 8.52], [-1.56, 0.97, 9.13], [-3.13, 0.01, 10.02], [-1.56, 3.75, 10.92], [-3.13, 1.41, 11.46], [-1.57, 2.34, 12.36], [-3.13, 3.26, 13.29], [-1.57, 0.92, 13.78], [-3.13, 0.0, 14.71], [-1.57, 3.76, 15.63], [-3.13, 1.42, 16.12], [-1.57, 2.34, 17.05], [-3.13, 3.26, 17.97], [-1.57, 0.92, 18.47], [-3.13, 0.0, 19.39], [-1.58, 3.72, 20.26], [-3.12, 1.36, 20.88], [-1.58, 2.33, 21.73], [-3.13, 3.33, 22.61], [-1.4, 1.28, 23.51], [-3.54, 4.6, 24.12], [-0.83, 4.01, 25.42], [-0.0, 1.72, 6.67], [-7.83, 2.31, 7.64], [-0.0, 3.37, 8.52], [-7.83, 0.97, 9.13], [-9.39, 0.01, 10.02], [-7.83, 3.75, 10.92], [-0.0, 1.41, 11.46], [-7.83, 2.34, 12.36], [0.0, 3.26, 13.29], [-7.83, 0.92, 13.78], [0.0, 0.0, 14.71], [-7.83, 3.76, 15.63], [0.0, 1.42, 16.12], [-7.83, 2.34, 17.05], [0.0, 3.26, 17.97], [-7.83, 0.92, 18.47], [0.0, 0.0, 19.39], [-7.83, 3.76, 20.27], [-9.41, 1.37, 20.88], [-7.8, 2.39, 21.68], [-0.04, 3.46, 22.45], [-8.03, 1.37, 23.36], [0.18, -0.02, 23.91], [-7.69, 4.16, 25.15], [-1.54, -0.3, 49.76], [-5.31, -0.3, 49.15], [-3.36, 2.04, 48.48], [-8.08, -0.3, 47.96], [-0.31, 2.04, 47.33], [-6.16, 2.04, 46.38], [-2.8, -0.3, 45.99], [-8.54, -0.3, 44.93], [-0.86, 2.04, 44.28], [-5.56, -0.3, 44.02], [-3.86, 2.03, 43.31], [-7.53, 2.04, 42.3], [-1.5, -0.31, 41.94], [-5.17, -0.3, 40.92], [-3.46, 2.02, 40.22], [-8.17, -0.32, 39.96], [-0.47, 2.03, 39.26], [-6.2, 2.03, 38.24], [-2.83, -0.3, 37.89], [-8.56, -0.31, 36.87], [-0.86, 2.04, 36.17], [-5.56, -0.3, 35.91], [-3.86, 2.03, 35.2], [-7.53, 2.04, 34.19], [-1.5, -0.31, 33.83], [-5.17, -0.3, 32.81], [-3.46, 2.02, 32.11], [-8.17, -0.32, 31.85], [-0.52, 2.02, 31.18], [-6.58, 2.04, 30.02], [-2.88, -0.36, 29.61], [-8.73, -0.46, 27.29], [-0.8, 1.88, 28.3], [-5.74, -0.26, 28.04], [-1.98, 2.05, 25.65], [-6.37, 1.97, 25.03]], "largest_force_eV_per_A": 0.065}, "notes_on_the_results": {"warnings": ["The slab of SrCaSi carries a field, by which its levels are put 0.18 eV higher at the interface than in its middle. The values are less sure for that.", "In r²SCAN's narrower gaps the two crystals' bands overlap, so charge that passes between them may make the offsets too small.", "The joined cell has rearranged, moving an atom of Zn in ZnF₂ by 3.2 Å and an atom of Ca in SrCaSi by 2.4 Å, and another search could end elsewhere.", "The crystals have begun to react or mix, and the values include that. These atoms have lost at least half of their shortest bonds to their own crystal, and are bonded to the other: 1 Zn of ZnF₂ (from F to Si), 3 F of ZnF₂ (from Zn to Ca), 1 Zn of ZnF₂ (from F to Ca) and 1 Ca of SrCaSi (from Si to F)."]}, "run_times": ["structure search with the learned potential PET-MAD and D3 (108 atoms): 330 s on 16 vCPUs (AMD EPYC).", "r²SCAN+rVV10 potentials and edges of a bulk crystal in our DFT code, 2 runs (6 to 12 atoms): 5 to 6 s each on 16 vCPUs (AMD EPYC).", "HSE06 band edges of a bulk crystal in our DFT code, 2 runs (6 to 12 atoms): 7 to 9 s each on 16 vCPUs (AMD EPYC).", "r²SCAN+rVV10 relaxation of a slab in our DFT code, 3 runs (36 to 108 atoms): 63 to 1,872 s each on 16 vCPUs (Intel Xeon).", "r²SCAN+rVV10 single point of a slab in our DFT code, 3 runs (36 to 108 atoms): 37 to 152 s each on 16 vCPUs (Intel Xeon)."]}